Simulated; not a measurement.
{"property": "wetting of a surface by a metal: the energies of its first pseudomorphic layers", "metal": "Au", "substrate": "Ir(110)", "series": ["Whole layers on Ir(110), by the metal", "Whole layers of Au, by the substrate"], "slab": "The slab was cut from the bulk crystal, and its lowest 3 atoms are held. Its cell has 11 atoms.", "method": "Plane-wave PAW DFT, with a dipole correction, a 18×13 k-mesh shifted off Γ and 0.15 eV of Gaussian smearing, from which the energies are extrapolated to none. r²SCAN+rVV10 (cutoff 570 eV) chose the structures. PBEsol (420 eV), rev-vdW-DF2 (420 eV) and RPBE (420 eV) relaxed those again wherever they give a value, with no wider search. Each of these has its own lattice constant. In the DFT code each final energy had a search for lower electronic states with collinear spins, which doesn't try every magnetic order. There is no spin–orbit, zero-point or thermal term, and no vibrations were calculated. The free atom is in each method's lowest state, which needn't be the real atom's.", "search": "Each layer has one atom in the face's smallest cell. It was relaxed from each deep hollow of the best stack so far. The stacks of two and three were also built whole on the clean slab, with each layer in either of its two deepest places, and relaxed. Each method then relaxed the best again from a shifted start with no symmetry, while the other places may be saddles. The buried layer began as the first, with its atom and the substrate's top one swapped. The face's smallest cell allows nothing with a longer period, such as a slightly denser or looser layer, a dislocation, a ripple, or an alloy or antiferromagnetic order within a layer, any of which could lie lower. The clean face is unreconstructed too, which favours wetting where the real one reconstructs.", "definitions": "A layer's energy is the best stack's with it less the best without it, for each atom, over the unstrained bulk metal. If the first is negative, a whole layer is lower than large islands on this bare surface, so the metal wets it in equilibrium. If it's positive, this pseudomorphic layer alone doesn't wet.", "known_errors": "This method missed our own mark against measurements. In r²SCAN+rVV10 the first layer's sign gave the observed growth in 29 of 35 pairs, and wrongly said 'wets' in 1 and 'does not wet' in 5, while guessing that metals alone are wetted gets 29. Most of the latter misses are cobalt's. Real growth needn't be in equilibrium, and no nitride or carbide was among those pairs. On twelve of their own faces, metals' layers, which should be zero, were within 0.04 eV of it (about 1% of their cohesive energies). The smallest cell can hold a layer that isn't stable. ", "layers'_energies_over_the_bulk_metal_eV": {"layer 1": {"r²SCAN+rVV10": -0.63, "PBEsol": -0.66, "rev-vdW-DF2": -0.63, "RPBE": -0.6}, "layer 2": {"r²SCAN+rVV10": -0.02, "PBEsol": -0.02, "rev-vdW-DF2": -0.02, "RPBE": 0.0}, "layer 3": {"r²SCAN+rVV10": -0.01, "PBEsol": 0.0, "rev-vdW-DF2": -0.01, "RPBE": 0.0}}, "agreement_on_the_sign": {"layer 1": "all 4 methods agree", "layer 2": "too close to tell, as a value is within 0.04 eV of zero", "layer 3": "too close to tell, as a value is within 0.04 eV of zero"}, "first_layer's_change_of_the_surface_energy_J_per_m2": {"r²SCAN+rVV10": -0.97, "PBEsol": -1.02, "rev-vdW-DF2": -0.96, "RPBE": -0.9}, "first_layer's_binding_against_free_atoms_eV": {"r²SCAN+rVV10": 4.45, "PBEsol": 4.4, "rev-vdW-DF2": 4.0, "RPBE": 3.06}, "first_layer_buried_under_the_substrate's_top_layer_over_lying_on_it_eV": {"r²SCAN+rVV10": 1.83, "PBEsol": 1.79, "rev-vdW-DF2": 1.76, "RPBE": 1.78}, "free_atom's_unpaired_electrons": {"r²SCAN+rVV10": 1.0, "PBEsol": 1.0, "rev-vdW-DF2": 1.0, "RPBE": 1.0}, "bulk_metal_cohesive_energy_eV": {"r²SCAN+rVV10": 3.82, "PBEsol": 3.73, "rev-vdW-DF2": 3.37, "RPBE": 2.46}, "in_r²SCAN+rVV10": {"surface_cell_ang": [[2.711, 0.0], [0.0, 3.834]], "bulk_metal": "fcc, with a = 4.101 Å", "principal_strains_of_the_layers_percent": {"against its own fcc (110)": [-6.5, -6.5]}, "clean_slab": {"work_function_eV": 4.93}, "with 1 layer": {"neighbours_beneath_from_the_first_layer_up": ["4 Ir at 2.81 Å and 1 Ir at 2.86 Å, and straight above Ir at a depth of 2.86 Å"], "bader_charges_from_the_first_layer_up_e": [-0.1], "Hirshfeld_moments_from_the_first_layer_up_muB": [0.0], "top_layer's_d_band_centre_within_-10_to_8_eV_of_the_Fermi_level_eV": -3.65, "work_function_eV": 5.26, "atoms_ang": ["Ir 0.000 0.000 2.000", "Ir 1.356 1.917 3.356", "Ir 0.000 0.000 4.711", "Ir 1.356 1.917 6.076", "Ir 0.000 0.000 7.395", "Ir 1.356 1.917 8.777", "Ir 0.000 0.000 10.121", "Ir 1.356 1.917 11.466", "Ir 0.000 0.000 12.826", "Ir 1.356 1.917 14.172", "Ir 0.000 0.000 15.497", "Au 1.356 1.917 17.035"]}, "with 2 layers": {"neighbours_beneath_from_the_first_layer_up": ["4 Ir at 2.85 Å and 1 Ir at 2.91 Å, and straight above Ir at a depth of 2.91 Å", "4 Au at 2.80 Å and 1 Ir at 3.15 Å, and straight above Ir at a depth of 3.15 Å"], "bader_charges_from_the_first_layer_up_e": [-0.04, -0.05], "Hirshfeld_moments_from_the_first_layer_up_muB": [0.0, 0.0], "top_layer's_d_band_centre_within_-10_to_8_eV_of_the_Fermi_level_eV": -3.56, "work_function_eV": 5.01, "atoms_ang": ["Ir 0.000 0.000 2.000", "Ir 1.356 1.917 3.356", "Ir 0.000 0.000 4.711", "Ir 1.355 1.917 6.080", "Ir -0.001 0.000 7.392", "Ir 1.353 1.917 8.773", "Ir -0.003 0.000 10.130", "Ir 1.352 1.917 11.458", "Ir -0.005 0.000 12.834", "Ir 1.350 1.917 14.180", "Ir -0.006 0.000 15.471", "Au 1.349 1.917 17.089", "Au 2.705 3.834 18.623"]}, "with 3 layers": {"neighbours_beneath_from_the_first_layer_up": ["4 Ir at 2.83 Å and 1 Ir at 2.89 Å, and straight above Ir at a depth of 2.89 Å", "2 Au at 2.87 Å, 2 Au at 2.88 Å and 1 Ir at 3.24 Å, and straight above Ir at a depth of 3.24 Å", "4 Au at 2.82 Å and 1 Au at 3.22 Å, and straight above Au at a depth of 3.22 Å"], "bader_charges_from_the_first_layer_up_e": [-0.06, 0.02, -0.04], "Hirshfeld_moments_from_the_first_layer_up_muB": [0.0, 0.0, 0.0], "top_layer's_d_band_centre_within_-10_to_8_eV_of_the_Fermi_level_eV": -3.47, "work_function_eV": 5.15, "atoms_ang": ["Ir 0.000 0.000 2.000", "Ir 1.356 1.917 3.356", "Ir 0.000 0.000 4.711", "Ir 1.355 1.917 6.076", "Ir -0.001 0.000 7.392", "Ir 1.354 1.917 8.775", "Ir -0.002 0.000 10.124", "Ir 1.354 1.917 11.460", "Ir -0.002 0.000 12.831", "Ir 1.354 1.917 14.174", "Ir -0.002 0.000 15.482", "Au 1.356 1.917 17.061", "Au 2.714 3.834 18.720", "Au 4.071 5.751 20.286"]}, "with the buried layer": {"top_atoms_ang": ["Ir 0.000 0.000 12.816", "Ir 1.356 1.917 14.165", "Au 0.000 0.000 15.671", "Ir 1.356 1.917 16.918"]}}, "run_times": ["r²SCAN+rVV10 relaxation of a bulk metal in the DFT code, 2 runs (1 atoms): 11 to 12 s each on 8 vCPUs (AMD EPYC).", "r²SCAN+rVV10 relaxation of a clean slab (11 atoms): 221 s on 16 vCPUs (AMD EPYC).", "r²SCAN+rVV10 relaxation of whole layers, with the search for lower states, in the DFT code, 17 runs (12 to 14 atoms): 272 to 1,409 s each on 8 vCPUs (AMD EPYC, AMD EPYC 9755, Intel Xeon).", "r²SCAN+rVV10 relaxation of whole layers from a shifted start, with no symmetry, in the DFT code, 5 runs (12 to 14 atoms): 87 to 327 s each on 8 vCPUs (AMD EPYC).", "PBEsol relaxation of a bulk metal in the DFT code, 2 runs (1 atoms): 7 to 8 s each on 8 vCPUs (AMD EPYC).", "PBEsol relaxation of a clean slab (11 atoms): 13 s on 16 vCPUs (AMD EPYC).", "PBEsol relaxation of whole layers, with the search for lower states, in the DFT code, 4 runs (12 to 14 atoms): 77 to 123 s each on 8 vCPUs (AMD EPYC).", "PBEsol relaxation of whole layers from a shifted start, with no symmetry, in the DFT code, 4 runs (12 to 14 atoms): 46 to 96 s each on 8 vCPUs (AMD EPYC).", "rev-vdW-DF2 relaxation of a bulk metal in the DFT code, 2 runs (1 atoms): 7 s each on 8 vCPUs (AMD EPYC).", "rev-vdW-DF2 relaxation of a clean slab (11 atoms): 15 s on 16 vCPUs (AMD EPYC).", "rev-vdW-DF2 relaxation of whole layers, with the search for lower states, in the DFT code, 4 runs (12 to 14 atoms): 87 to 111 s each on 8 vCPUs (AMD EPYC).", "rev-vdW-DF2 relaxation of whole layers from a shifted start, with no symmetry, in the DFT code, 4 runs (12 to 14 atoms): 60 to 90 s each on 8 vCPUs (AMD EPYC).", "RPBE relaxation of a bulk metal in the DFT code, 2 runs (1 atoms): 7 to 9 s each on 8 vCPUs (AMD EPYC).", "RPBE relaxation of a clean slab (11 atoms): 15 s on 16 vCPUs (AMD EPYC).", "RPBE relaxation of whole layers, with the search for lower states, in the DFT code, 4 runs (12 to 14 atoms): 80 to 141 s each on 8 vCPUs (AMD EPYC).", "RPBE relaxation of whole layers from a shifted start, with no symmetry, in the DFT code, 4 runs (12 to 14 atoms): 53 to 71 s each on 8 vCPUs (AMD EPYC).", "r²SCAN+rVV10 single point of a clean slab, with the search for lower states, in the DFT code (11 atoms): 200 s on 16 vCPUs (AMD EPYC).", "r²SCAN+rVV10 states of a free atom in the DFT code (1 atoms): 41 s on 8 vCPUs (AMD EPYC).", "PBEsol single point of a clean slab, with the search for lower states, in the DFT code (11 atoms): 48 s on 16 vCPUs (AMD EPYC).", "PBEsol states of a free atom in the DFT code (1 atoms): 10 s on 8 vCPUs (AMD EPYC).", "rev-vdW-DF2 single point of a clean slab, with the search for lower states, in the DFT code (11 atoms): 61 s on 16 vCPUs (AMD EPYC).", "rev-vdW-DF2 states of a free atom in the DFT code (1 atoms): 17 s on 8 vCPUs (AMD EPYC).", "RPBE single point of a clean slab, with the search for lower states, in the DFT code (11 atoms): 53 s on 16 vCPUs (AMD EPYC).", "RPBE states of a free atom in the DFT code (1 atoms): 9 s on 8 vCPUs (AMD EPYC)."]}